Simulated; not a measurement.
{"film": "amorphous Ga–Zn oxide (Ga:Zn = 1:2)", "defect": "one added Cl", "series": "Added Cl atoms in amorphous Ga–Zn oxide (Ga:Zn = 1:2), from site to site", "method": "Plane-wave PAW DFT in our DFT code, at the one k-point (¼, ¼, ¼) and at the film's own fixed lattice. r²SCAN found the structures, with the middle of a smooth cutoff at 330 eV in the searches and then at 540 eV. HSE06, DD-PBE0 and HISS are single points at those structures, at 510 eV. DD-PBE0 has 1/ε∞ = 0.302 of exact exchange, by the film's calculated ε∞, and HISS is a double range-separated hybrid. An even number of electrons was relaxed without spin, and then tested for a lower magnetic state in r²SCAN, but not in the hybrids. \"HSE06, relaxed\" is no single point, but has each structure converged again in HSE06. At each charge DFT relaxed starting structures about the site. Where a first round of those gave a form of the wanted sort, with an even number of electrons, a learned potential proposed more. The lowest form of that sort was taken, which needn't be the lowest in the cell. Where hops were searched, it then settled, step by step, into any lower minimum that it reaches with its charge kept, either over less than 0.2 eV or, if that minimum is no hop away, by a way no higher than its lowest hop. The film wasn't annealed about it. Only the ion Cl⁻ was searched, between the film's atoms or in the place of an O that it pushes out. The first starts lay within about 3.5 Å of the chosen O, and were followed wherever they relaxed to. A hop moves the defect by over 1.5 Å, or changes which anions are bonded to each other. It keeps its charge all the way, and in r²SCAN has a barrier back of at least 0.15 eV. Ways on which the charge leaves for a band weren't aimed at, and don't count. A move of under 2.5 Å counts only if the ion both loses a metal and gains one. Changing places with an O was hardly searched. A hop may only cross the void that it's in, and leaving that can take several times as much, so the lowest doesn't show how mobile it is. A hop's barrier is r²SCAN's highest saddle over the start, with no zero-point energy or correction for images. Where it has several, those within 0.1 eV of that one were tested too, and some lower ones, as where its prefactor is large. Its rate adds the waiting time over any of them that lengthens the wait by a quarter or more in some method. An untested one may still be the slowest. A rate is along that one way, and counts no time in any minimum but the start. A hop's end may fall further. A single hop may be undone, so these aren't the activation energies of diffusion. Climbing-image nudged elastic bands (NEBs) ran towards the likeliest neighbouring minima. A saddle was sought at each hump, and any that converged was relaxed down both sides, until saddles, or NEBs with no hump, joined the two ends, or a few rounds had run. The lowest hops found are given, with each sort of end in turn. Rates are from harmonic transition-state theory with quantum modes and no thermal expansion, times Skodje and Truhlar's tunnelling factor for a parabolic barrier. A prefactor is one saddle's rate divided by exp(−barrier/kT), so it includes the zero-point energy, which the barrier leaves out. Every method's rate has r²SCAN's prefactor, in which any other mode within 15 cm⁻¹ of zero counts as 15. The modes are the whole cell's, at the lower cutoff. Structures and charges are r²SCAN's. A way that was still unjoined after a few rounds of NEBs was dropped, unless those put it under every joined hop, in which case more were run. In, Ga and Zn count as bonded to O, F or N within 2.65, 2.35 and 2.5 Å, and to Cl within 0.35 more. Two anions are bonded within 2.1 Å, or 2.3 with Cl. A metal's count of O leaves out an added O₂. Its bond to O is broken or made if it passes that length by 0.15 Å on both sides.", "film's_making": "The film is modelled by 7 cubic, periodic and stoichiometric cells of 156 atoms, with no surface and no hydrogen of their own. A learned potential cooled each from a melt, at 30 K/ps from 1,900 to 700 K, at no pressure. Most compositions were cooled more slowly, but those like this one then tend to crystallise. 1 more of this film's cells was dropped for beginning to crystallise. r²SCAN relaxed the cells to zero pressure, though a cube keeps a shear stress of about 1 GPa, and aged them: it put a vacancy (neutral, and +2) or a proton at each O, or a hydride beside each metal atom, relaxed, undid that and relaxed again, and kept any form that was over 0.04 eV lower with no O–O or metal–metal bond. A wider search can still find lower ones. A sputtered or ALD film isn't made so, and its structure may differ.", "known_errors": "At 14 sites of seven such defects in two compositions, r²SCAN's search was repeated with about twice the starts and paths. Two, of F and Cl in an O's place, found lower starts and hadn't ended. Of the others' 14 lowest barriers, eight stayed within 0.05 eV, and six fell, by 3 to 23%, so a lower hop is often missed. Converged again in cells four times as large, in r²SCAN at the lower cutoff, 13 barriers moved by 0.06 eV (root mean square; 4% of their mean), and one of them by about 20%. Another, which moves 26 atoms, didn't converge there. At the same structures, 94 r²SCAN barriers, none of them O₂'s, differed in VASP by 0.05 eV (root mean square; 4% of their mean), and the oxide ion's by 9%. Against the RPA at the same structures, 131 barriers of F, Cl, N₂ and the oxide ion differed by 8% in r²SCAN, 4% in HSE06, 5% in DD-PBE0 and 14% in HISS (root mean squares, over their mean of 1.3 eV). These defects' prefactors weren't tested, and nor was the harmonic approximation.", "lab_check": "We know of no measured barrier or rate that is surely this defect's, so these values are unchecked.", "cell": {"atoms": "Ga24 Zn48 O84", "side_Å": 12.45, "film's_density_g/cm³": 5.14}, "site": "cell 2, site 131, an O that was chosen at random, apart from its cell's others", "charges": [{"charge": "−1", "start": {"it_is": "a chloride ion", "its_anions": [{"atom": "Cl", "its_metals_(and_how_many_O_each_has)": "Zn at 2.29 Å (3 O), Zn at 2.59 Å (4 O), Zn at 2.78 Å (5 O), Zn at 2.79 Å (4 O)", "Bader_charge_e": -0.68}]}, "search": "63 relaxations at neighbouring places, 69 NEBs and 70 saddles, some of which may be the same", "hops": [{"hop": "Cl moves to another place", "its_move_Å": 2.22, "its_metals": {"kept": "Zn", "lost": "Zn3", "gained": "Zn3"}, "saddles_on_the_way": 5, "film's_change": {"furthest_move": "O by 2.40 Å", "move_over_0.5_Å": "7 O, 1 Cl, 4 Zn and 1 Ga", "bonds_broken": "1 Ga–O and 7 Zn–O", "bonds_made": "1 Ga–O and 3 Zn–O"}, "saddle": {"its_unstable_mode_moves_most": "Cl", "its_anions": [{"atom": "Cl", "its_metals_(and_how_many_O_each_has)": "Zn at 2.22 Å (3 O), Zn at 2.45 Å (4 O), Zn at 2.49 Å (3 O)", "Bader_charge_e": -0.66}], "atoms_within_3.5_Å_of_the_moving_Cl_xyz": "Cl 0.00 0.00 0.00; Zn 1.11 -1.87 0.42; Zn 0.82 1.35 -1.88; Zn -1.61 -1.45 1.23; O -0.59 2.50 -1.11; O 0.77 -0.39 -2.74; O 1.09 2.20 1.59; O -1.05 -0.42 2.74; Zn -0.55 2.80 0.86; O -0.53 -3.01 0.47; Zn 0.58 0.76 2.94; O -3.07 -0.63 0.37; Zn -1.04 -1.01 -2.89; Zn -3.11 1.21 0.08; O 2.72 1.70 -1.08; O 2.36 -2.32 -0.88; O 1.32 -2.32 2.26", "imaginary_wavenumber_cm⁻¹": 42}, "end": {"it_is": "a chloride ion", "its_anions": [{"atom": "Cl", "its_metals_(and_how_many_O_each_has)": "Zn at 2.23 Å (3 O), Zn at 2.55 Å (3 O), Zn at 2.76 Å (4 O), Zn at 2.85 Å (3 O)", "Bader_charge_e": -0.65}]}, "end_over_the_start_eV": {"r²SCAN": 0.82, "HSE06": 0.85, "DD-PBE0": 0.9, "HISS": 0.93, "HSE06, relaxed": 0.85}, "barrier_eV": {"r²SCAN": 1.02, "HSE06": 0.98, "DD-PBE0": 0.96, "HISS": 0.85, "HSE06, relaxed": 0.99}, "barrier's_range_across_methods": {"eV": 0.17, "percent_of_their_mean": 18}, "zero-point_change_eV": 0.05, "other_saddles_that_slow_it": [{"over_r²SCAN's_highest_eV": {"r²SCAN": -0.08, "HSE06": -0.06, "DD-PBE0": -0.03, "HISS": 0.04}, "imaginary_wavenumber_cm⁻¹": 72, "zero-point_change_eV": 0.02, "prefactor_THz": {"100 °C": 4.0, "250 °C": 4.5, "400 °C": 4.8}}, {"over_r²SCAN's_highest_eV": {"r²SCAN": -0.09, "HSE06": -0.06, "DD-PBE0": -0.03, "HISS": 0.06}, "imaginary_wavenumber_cm⁻¹": 66, "zero-point_change_eV": 0.01, "prefactor_THz": {"100 °C": 1.7, "250 °C": 1.8, "400 °C": 1.9}}], "rates": {"100 °C": {"prefactor_THz": 0.47, "log10_of_the_rate_per_second": {"r²SCAN": -2.1, "HSE06": -1.6, "DD-PBE0": -1.4, "HISS": -0.2, "HSE06, relaxed": -1.7}, "range_in_decades": 1.9}, "250 °C": {"prefactor_THz": 0.61, "log10_of_the_rate_per_second": {"r²SCAN": 2.0, "HSE06": 2.3, "DD-PBE0": 2.4, "HISS": 3.2, "HSE06, relaxed": 2.2}, "range_in_decades": 1.3}, "400 °C": {"prefactor_THz": 0.68, "log10_of_the_rate_per_second": {"r²SCAN": 4.2, "HSE06": 4.4, "DD-PBE0": 4.5, "HISS": 5.2, "HSE06, relaxed": 4.4}, "range_in_decades": 1.0}}, "notes": ["In HISS there is little or no barrier back, so the end wouldn't last.", "Its rates count the other saddles given too, while the barrier and the prefactor beside them are those of r²SCAN's highest alone. A height over it is from single points at both saddles, as the search left them, with spin tested only at a narrow gap. Relaxed HSE06 takes HSE06's.", "Much of the cell rearranges on the way, so its barrier and prefactor may depend strongly on the cell's size."]}, {"hop": "Cl moves to another place", "its_move_Å": 1.82, "its_metals": {"kept": "Zn", "lost": "Zn3", "gained": "Zn2"}, "saddles_on_the_way": 4, "film's_change": {"furthest_move": "O by 2.07 Å", "move_over_0.5_Å": "7 O, 1 Cl, 8 Zn and 1 Ga", "bonds_broken": "3 Ga–O and 11 Zn–O", "bonds_made": "2 Ga–O and 9 Zn–O"}, "saddle": {"its_unstable_mode_moves_most": "Zn", "its_anions": [{"atom": "Cl", "its_metals_(and_how_many_O_each_has)": "Zn at 2.19 Å (3 O), Zn at 2.50 Å (3 O), Zn at 2.80 Å (3 O)", "Bader_charge_e": -0.63}], "moving_O's_metals": "Ga at 1.84 Å (4 O), Ga at 1.98 Å (5 O), Zn at 2.04 Å (4 O)", "atoms_within_3.5_Å_of_the_moving_O_xyz": "O 0.00 0.00 0.00; Ga -1.21 -1.01 -0.95; Ga 0.07 0.10 1.98; Zn 1.24 1.62 -0.16; O 1.92 0.64 1.51; Zn 2.32 -1.05 0.68; O -1.72 -0.46 1.95; O 2.43 -1.08 -1.22; Cl -1.29 2.38 -1.28; O -0.72 -2.82 -0.99; O -1.28 -0.56 -2.80; O -0.41 1.94 2.57; O -3.09 -0.74 -0.70; Zn -0.75 1.34 -3.13; Zn -1.79 2.63 1.46", "imaginary_wavenumber_cm⁻¹": 58}, "end": {"it_is": "a chloride ion", "its_anions": [{"atom": "Cl", "its_metals_(and_how_many_O_each_has)": "Zn at 2.23 Å (3 O), Zn at 2.40 Å (3 O), Zn at 2.78 Å (3 O)", "Bader_charge_e": -0.63}]}, "end_over_the_start_eV": {"r²SCAN": 0.89, "HSE06": 0.91, "DD-PBE0": 0.93, "HISS": 0.91, "HSE06, relaxed": 0.9}, "barrier_eV": {"r²SCAN": 1.33, "HSE06": 1.34, "DD-PBE0": 1.36, "HISS": 1.37, "HSE06, relaxed": 1.34}, "barrier's_range_across_methods": {"eV": 0.04, "percent_of_their_mean": 3}, "zero-point_change_eV": 0.0, "other_saddles_that_slow_it": [{"over_r²SCAN's_highest_eV": {"r²SCAN": -0.05, "HSE06": -0.03, "DD-PBE0": -0.01, "HISS": 0.06}, "imaginary_wavenumber_cm⁻¹": 36, "zero-point_change_eV": -0.03, "prefactor_THz": {"100 °C": 99.0, "250 °C": 91.0, "400 °C": 88.0}}], "rates": {"100 °C": {"prefactor_THz": 47.0, "log10_of_the_rate_per_second": {"r²SCAN": -4.3, "HSE06": -4.5, "DD-PBE0": -4.9, "HISS": -5.4, "HSE06, relaxed": -4.5}, "range_in_decades": 1.2}, "250 °C": {"prefactor_THz": 51.0, "log10_of_the_rate_per_second": {"r²SCAN": 0.9, "HSE06": 0.7, "DD-PBE0": 0.4, "HISS": 0.0, "HSE06, relaxed": 0.7}, "range_in_decades": 0.8}, "400 °C": {"prefactor_THz": 54.0, "log10_of_the_rate_per_second": {"r²SCAN": 3.7, "HSE06": 3.6, "DD-PBE0": 3.3, "HISS": 3.0, "HSE06, relaxed": 3.5}, "range_in_decades": 0.7}}, "notes": ["Its rates count the other saddle given too, while the barrier and the prefactor beside them are those of r²SCAN's highest alone. A height over it is from single points at both saddles, as the search left them, with spin tested only at a narrow gap. Relaxed HSE06 takes HSE06's.", "Much of the cell rearranges on the way, so its barrier and prefactor may depend strongly on the cell's size."]}], "barriers_of_the_other_hops_that_were_found,_in_r²SCAN_at_the_lower_cutoff_eV": [1.45, 1.99, 2.49], "notes": ["While its hops were searched, it settled 0.82 eV under the first search's lowest form, in r²SCAN, and they start from there."]}], "note_on_the_runs": "A run of rough relaxations has up to four, with the time of all and the steps of the longest.", "run_times": ["rough r²SCAN relaxations of a search, in our DFT code, 18 runs (157 atoms): 142 to 1,205 s each on 4 vCPUs (AMD EPYC, AMD EPYC 9755, Intel Xeon).", "rough r²SCAN bands, with their saddles and descents, in our DFT code, 69 runs (157 atoms): 147 to 5,274 s each on 4 vCPUs (AMD EPYC, AMD EPYC 9755, Intel Xeon).", "r²SCAN saddle search and single point, in our DFT code, 2 runs (157 atoms): 149 to 175 s each on 8 vCPUs (AMD EPYC).", "single points in HSE06, DD-PBE0, HISS, with the search for lower states, in our DFT code, 4 runs (157 atoms): 36 to 49 s each on one H100.", "HSE06 saddle search and single point, in our DFT code, 2 runs (157 atoms): 22 s each on one H100.", "r²SCAN relaxation and single point, in our DFT code, 2 runs (157 atoms): 133 to 182 s each on 8 vCPUs (AMD EPYC).", "HSE06 relaxation and single point, in our DFT code, 2 runs (157 atoms): 21 to 23 s each on one H100.", "the whole cell's rough r²SCAN force constants, by finite differences, in our DFT code, 6 runs (157 atoms): 153 to 200 s each on one H100.", "single points in r²SCAN, HSE06, DD-PBE0, HISS, with the search for lower states, in our DFT code, 5 runs (157 atoms): 38 to 62 s each on one H100."]}